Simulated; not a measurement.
{"series": "Pairs of B on a site of Al with a defect between the sites in wurtzite AlN, at the charge +1", "what_changes": "the partner", "about": "These values are gathered from the members' own records, and the series may have further members that aren't given here. A pair of members is compared in the methods that have both. The methods disagree on it if two put it in opposite orders, each by more than any stated margin, and it's otherwise too close to tell if one is within that margin. Signs are counted likewise. A percentage is null where the mean size is within the margin. Agreement between methods doesn't show that they're right.", "quantities": [{"quantity": "the relaxation volume with the Fermi level tied to the conduction band's edge, in Å³", "methods_and_checks": ["Plane-wave PAW DFT, from supercells' stresses, with each method on its own lattice. Against measurements, and as a share of their mean size, HSE06 missed the volumes of 12 dopants in Si, Ge, GaAs and diamond by 20% on average, the pressure shifts of 16 levels in Si, Ge, GaAs and InP by 19%, and the traceless dipoles of 6 defects in Si and diamond by 26%, with every clear sign right. Most of those levels' shifts are largely the band's own. No other host was checked, and so no oxide or nitride."], "members": [{"member": "an interstitial H", "HSE06": 3.8, "DD-r²SCAN": 3.9, "r²SCAN": 3.7}, {"member": "an interstitial N", "HSE06": 8.1, "DD-r²SCAN": 8.3, "r²SCAN": 8.2}], "agreement": {"margin": 0.7, "all methods": {"on_each_member's_sign": {"agree": 2, "disagree": 0}, "on_each_pair's_order": {"agree": 1, "disagree": 0}}, "DD-r²SCAN against HSE06": {"on_each_member's_sign": {"agree": 2, "disagree": 0}, "on_each_pair's_order": {"agree": 1, "disagree": 0}, "mean_difference": 0.15, "mean_absolute_difference_as_percent_of_the_mean_size": 2.5, "mean_absolute_difference_in_changes_between_members_as_percent_of_their_mean_size": 2.3}, "r²SCAN against HSE06": {"on_each_member's_sign": {"agree": 2, "disagree": 0}, "on_each_pair's_order": {"agree": 1, "disagree": 0}, "mean_difference": 0.0, "mean_absolute_difference_as_percent_of_the_mean_size": 1.7, "mean_absolute_difference_in_changes_between_members_as_percent_of_their_mean_size": 4.7}}}]}